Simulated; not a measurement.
{"property": "cleavage with guests", "host": "Rh", "host_structure": "fcc", "plane": "(1 1 1)", "guest": "N between sites", "coverage": "4.0 per nm², which is 1 in 4 of the plane's own cells", "series": ["The cleavage of fcc Rh on (1 1 1), with guests between sites, 1 in 4 cells", "The cleavage of fcc Rh on (1 1 1), with N between sites"], "definition": "The guests lie in an ordered sheet at the cut. The work of separation is the energy to part the crystal at a cut, per unit area, and so is the sum of the two new faces' energies. The rigid one moves the two sides apart with no atom relaxed, and the traction is its slope with the opening. The relaxed work's change for each guest is the guest's energy on the new face less that in the crystal, which is the segregation energy in Rice and Wang's theory of embrittlement. A negative one weakens the crystal. The number of guests is fixed, as in a fast fracture, and every cell is neutral. The relaxed work takes them from their lowest form in the crystal to their lowest on a face, and the rigid one parts the crystal as it has relaxed around them. The rigid values are those of one cut. The cut one layer further along, or one that leaves the guests on the other half, can be weaker. Other defects of the same atoms in the crystal, such as a guest on a host atom's site, with that atom pushed out, weren't searched, and may be lower. The z axis is the plane's normal, so a slab's upper face is (1 1 1).", "method": "r²SCAN in VASP 6.6.1 (a patched build), on 28 sites that are 15.4 Å thick, in a cell of 5.37 × 5.37 Å at 60°, with about 12.5 Å of vacuum once they're apart. The learned potential PET-MAD ranked the plane's cuts, of which r²SCAN's lowest was taken, and searched the clean faces for a reconstruction in this cell. It then relaxed the guest from a grid over the faces and from just under them, and from the crystal's empty spheres near the cut, in 135 relaxations. r²SCAN relaxed the lowest forms, and every value and structure here is DFT's. In the crystal the plane's lattice and the cell's lean were held, and its height relaxed on the coarser mesh, so the traction at no opening isn't quite zero. Moments were tried with the guest in the crystal and on a face. In the guest's relaxations, the host's own atoms were given moments only on a face whose clean form has some. Proposed forms in which a layer peels off, or a whole dense plane of a clean face slides onto other sites, were left out, since in a metastable crystal they begin another phase. The slab's middle, with 4 of its atoms, was held as in the crystal. The rest was relaxed on 25 k-points, and the energy is on 75 k-points, with Methfessel–Paxton smearing of 0.16 eV and, where its faces differ, a dipole correction. A relaxation had that only if the slab has a gap and its two vacuum levels differ by over 1 eV. The closed cell has the same points in the plane, and its cut was opened by lengthening its third vector, with fewer points along that as it opens, which can move the curve's tail by up to 3% of the work. All values are from plane waves to 600 eV and the PAW datasets Rh_sv_GW and N_GW_new. Stresses were corrected for the basis's Pulay stress. Moments, parallel on each face, were tried on any d elements among the atoms that lose bonds. A magnetic state is given if it's over 4 meV lower, so where moments are just setting in, a traction can be too high by a few per cent of the peak. PBEsol, RPBE and r²SCAN+rVV10 repeated the key energies, and the traction at r²SCAN's peak, as single points on its structures, strained to their own lattices, but for r²SCAN+rVV10, which is on r²SCAN's. The other functionals had the starting moments of r²SCAN's magnetic states, and tried no others. Bader's charges are from critic2. Neighbours are listed out to 3.28 Å, or to 1.22 times the nearest one's distance if that is more, and gaps are those on the k-mesh. There is no spin–orbit coupling, zero-point motion or temperature.", "known_errors": "Values of this sort haven't been checked against measurements. In a few tests, a finer k-mesh, a thicker slab or single points in a second code, our DFT code, moved a guest's change in the relaxed work by about 0.01 eV, or under 1% of its cell's work. A harder search of 9 random cases moved none by over 0.01 eV. Those forms are included, but a face, or a guest on a site, may have a lower one too. The changes in the rigid work and the traction depend far more on the guest's form, and on how it lies to the cut: with N in AlN, two equally low forms give the first as 0.0 and −1.0 eV. ", "doubts": ["Some of these results are doubtful; see the notes after them."], "change_in_the_relaxed_work_eV_per_guest": {"r2SCAN": -2.17, "PBEsol": -2.17, "RPBE": -2.14, "r2SCAN+rVV10": -2.16}, "agreement_on_that_change": "The methods agree on the sign. They span 0.03 eV, or 1% of their mean size.", "change_in_the_relaxed_work_percent": {"r2SCAN": -30.6, "PBEsol": -28.6, "RPBE": -36.5, "r2SCAN+rVV10": -26.0}, "change_in_the_rigid_work_eV_per_guest": {"r2SCAN": -1.81, "PBEsol": -1.82, "RPBE": -1.76, "r2SCAN+rVV10": -1.81}, "change_in_the_peak_traction_percent": {"r2SCAN": -17.2, "PBEsol": -14.1, "RPBE": -16.6, "r2SCAN+rVV10": -16.0}, "agreement_on_the_traction's_change": "The methods agree on the sign. They span 3.1 percentage points, or 19% of their mean size.", "relaxed_work_of_separation_J_per_m2": {"with_guests": {"r2SCAN": 3.15, "PBEsol": 3.5, "RPBE": 2.32, "r2SCAN+rVV10": 3.94}, "clean": {"r2SCAN": 4.54, "PBEsol": 4.91, "RPBE": 3.65, "r2SCAN+rVV10": 5.32}}, "peak_traction_GPa": {"with_guests": {"r2SCAN": 28.6, "PBEsol": 32.5, "RPBE": 24.8, "r2SCAN+rVV10": 31.1}, "clean": {"r2SCAN": 34.5, "PBEsol": 37.8, "RPBE": 29.8, "r2SCAN+rVV10": 37.1}}, "cut": {"bonds_broken_in_the_cell": "12 Rh–Rh of 2.69 Å", "outermost_atoms": "4 Rh on both faces", "gap_between_its_atomic_planes_ang": 2.19}, "perfect_crystal_r2SCAN": {"space_group": "Fm-3m (225)", "conventional_cell_to_which_the_indices_refer": {"a_ang": 3.8}, "atoms": [{"element": "Rh", "neighbours_ang": "12 Rh at 2.687", "bader_charge_e": 0.0}]}, "guest_in_the_crystal_r2SCAN": {"distance_from_the_cut's_middle_ang": 0.0, "neighbours_ang": "6 Rh at 2.005", "bader_charge_e": -0.9, "expansion_along_the_normal_ang": 0.24, "starts_on_the_coarser_mesh": [{"start": "one of the search's", "ended": "as the one given"}, {"start": "one of the search's", "energy_eV": 0.03, "distance_from_the_cut's_middle_ang": 0.31, "neighbours_ang": "1 Rh at 1.832, 3 Rh at 1.876, 6 Rh at 3.085, 3 Rh at 3.192"}, {"start": "a shake of the best", "energy_eV": 0.0}], "structure": {"cell_ang": [[5.374, 0.0, 0.0], [2.687, 4.654, 0.0], [-2.687, -1.551, 15.597]], "atoms_ang": ["Rh 1.386 0.749 1.195", "Rh 2.687 1.558 3.391", "Rh 4.030 2.326 5.588", "Rh 5.374 3.101 7.786", "Rh 6.718 3.876 9.983", "Rh 8.061 4.645 12.181", "Rh 9.362 5.453 14.377", "Rh 2.687 3.101 1.161", "Rh 4.024 3.873 3.391", "Rh 5.374 4.653 5.584", "Rh 6.718 5.428 7.786", "Rh 8.061 6.204 9.988", "Rh 9.411 6.984 12.181", "Rh 10.748 7.755 14.410", "Rh 3.987 0.749 1.195", "Rh 5.374 1.550 3.429", "Rh 6.718 2.326 5.588", "Rh 8.061 3.101 7.786", "Rh 9.404 3.876 9.983", "Rh 10.748 4.653 12.143", "Rh 12.135 5.453 14.377", "Rh 5.374 3.151 1.195", "Rh 6.724 3.873 3.391", "Rh 8.061 4.652 5.588", "Rh 9.405 5.428 7.786", "Rh 10.748 6.205 9.983", "Rh 12.085 6.984 12.181", "Rh 13.435 7.706 14.377", "N 5.374 1.550 -0.013"]}}, "guest_on_a_face_r2SCAN": {"face": "upper", "height_over_the_host's_outermost_atom_ang": 1.03, "neighbours_ang": "3 Rh at 1.894", "bader_charge_e": -0.69, "work_function_eV": {"upper_face": 5.63, "lower_face": 5.13}, "starts_on_the_coarser_mesh": [{"start": "one of the search's", "ended": "as the one given"}, {"start": "one of the search's", "energy_eV": 0.17, "face": "upper", "height_over_the_host's_outermost_atom_ang": 1.03, "neighbours_ang": "3 Rh at 1.898"}, {"start": "a shake of the best", "energy_eV": 0.0}], "structure": {"cell_ang": [[5.374, 0.0, 0.0], [2.687, 4.654, 0.0], [0.0, 0.0, 25.7]], "atoms_ang": ["Rh 1.344 0.776 6.300", "Rh 2.689 1.551 8.444", "Rh 4.031 2.329 10.625", "Rh 5.374 3.103 12.832", "Rh 6.718 3.876 15.030", "Rh 8.058 4.656 17.227", "Rh 9.405 5.394 19.466", "Rh 2.687 3.103 6.300", "Rh 4.031 3.879 8.445", "Rh 5.373 4.654 10.625", "Rh 6.718 5.430 12.832", "Rh 8.064 6.207 15.030", "Rh 9.405 6.981 17.173", "Rh 10.780 7.775 19.466", "Rh 4.031 0.776 6.302", "Rh 5.373 1.551 8.444", "Rh 6.718 2.327 10.616", "Rh 8.062 3.103 12.832", "Rh 9.405 3.879 15.060", "Rh 10.752 4.656 17.227", "Rh 12.092 5.430 19.344", "Rh 5.375 3.103 6.300", "Rh 6.718 3.880 8.444", "Rh 8.063 4.654 10.625", "Rh 9.405 5.430 12.832", "Rh 10.746 6.207 15.030", "Rh 12.092 6.978 17.227", "Rh 13.405 7.775 19.466", "N 1.344 2.327 20.499"]}}, "clean_slab_r2SCAN": {"work_function_eV": 5.12, "largest_move_from_the_crystal's_sites_ang": 0.05}, "rigid_opening_with_guests_r2SCAN": {"columns": ["opening_ang", "energy_J_per_m2", "traction_GPa", "largest_moment_muB"], "rows": ["0 | 0.0 | 0.34 | –", "0.25 | 0.377 | 25.0 | –", "0.45 | 0.929 | 28.6 | –", "0.65 | 1.478 | 25.8 | –", "0.9 | 2.046 | 19.7 | 0.3", "1.4 | 2.761 | 9.85 | 0.47", "2.2 | 3.222 | 3.06 | 0.52", "apart | 3.431 | – | 0.57"]}, "rigid_opening_clean_r2SCAN": {"columns": ["opening_ang", "energy_J_per_m2", "traction_GPa"], "rows": ["0 | 0.0 | 0.17", "0.25 | 0.437 | 29.2", "0.45 | 1.093 | 34.5", "0.65 | 1.77 | 32.6", "0.9 | 2.513 | 26.8", "1.4 | 3.545 | 15.1", "2.2 | 4.276 | 4.88", "apart | 4.594 | –"]}, "notes_on_the_results": {"doubts": ["From either of two starts, a single point for PBEsol's value kept under half the moments of the state that it repeats, so it may be another magnetic state's.", "From either of two starts, a single point for RPBE's value kept under half the moments of the state that it repeats, so it may be another magnetic state's.", "r²SCAN gave the host's atoms at the faces moments of up to 0.57 μB, though the crystal isn't a magnet. It tends to overstate metals' magnetism."]}, "run_times": ["r²SCAN relaxation of the crystal, in VASP (1 atoms): 168 s on 16 vCPUs (AMD EPYC).", "a search of cuts and their faces on the learned potential PET-MAD (7 atoms): 60 s on 16 vCPUs (Intel Xeon).", "r²SCAN relaxation of a slab, in VASP (7 atoms): 399 s on 16 vCPUs (AMD EPYC).", "r²SCAN trial of moments, in VASP (7 atoms): 632 s on 16 vCPUs (AMD EPYC).", "r²SCAN relaxation of a slab, from a shake, in VASP (7 atoms): 745 s on 16 vCPUs (AMD EPYC).", "a search of faces in a wider cell on the learned potential PET-MAD (28 atoms): 215 s on 16 vCPUs (AMD EPYC).", "r²SCAN relaxation of a slab, in VASP, 3 runs (28 to 29 atoms): 482 to 1,404 s each on 32 vCPUs (AMD EPYC, Intel Xeon).", "r²SCAN trial of moments, in VASP, 4 runs (28 to 29 atoms): 1,054 to 1,455 s each on 32 vCPUs (AMD EPYC).", "r²SCAN relaxation of a slab, from a shake, in VASP, 2 runs (28 to 29 atoms): 5,830 to 6,677 s each on 32 vCPUs (AMD EPYC, Intel Xeon).", "a search of a guest's sites on the learned potential PET-MAD (28 atoms): 81 s on 16 vCPUs (AMD EPYC).", "r²SCAN single point of the closed cell, in VASP, 3 runs (28 to 29 atoms): 384 to 1,237 s each on 32 vCPUs (AMD EPYC, Intel Xeon).", "r²SCAN single point of a slab, in VASP, 5 runs (28 to 29 atoms): 1,369 to 3,439 s each on 32 vCPUs (AMD EPYC, Intel Xeon).", "r²SCAN single point of a partly opened cut, in VASP, 12 runs (28 to 29 atoms): 842 to 6,143 s each on 32 vCPUs (AMD EPYC, Intel Xeon).", "PBEsol relaxation of the crystal, in VASP (1 atoms): 27 s on 16 vCPUs (AMD EPYC).", "PBEsol single point of the closed cell, in VASP, 2 runs (28 to 29 atoms): 501 to 776 s each on 32 vCPUs (AMD EPYC).", "PBEsol single point of a slab, in VASP, 5 runs (28 to 29 atoms): 475 to 2,476 s each on 32 vCPUs (AMD EPYC).", "PBEsol single point of a partly opened cut, in VASP, 2 runs (28 to 29 atoms): 564 to 598 s each on 32 vCPUs (AMD EPYC).", "RPBE relaxation of the crystal, in VASP (1 atoms): 35 s on 16 vCPUs (AMD EPYC).", "RPBE single point of the closed cell, in VASP, 2 runs (28 to 29 atoms): 401 to 530 s each on 32 vCPUs (AMD EPYC).", "RPBE single point of a slab, in VASP, 5 runs (28 to 29 atoms): 646 to 2,775 s each on 32 vCPUs (AMD EPYC, Intel Xeon).", "RPBE single point of a partly opened cut, in VASP, 2 runs (28 to 29 atoms): 758 to 906 s each on 32 vCPUs (AMD EPYC).", "r²SCAN+rVV10 single point of the closed cell, in VASP, 2 runs (28 to 29 atoms): 573 to 1,141 s each on 32 vCPUs (AMD EPYC, Intel Xeon).", "r²SCAN+rVV10 single point of a slab, in VASP, 4 runs (28 to 29 atoms): 882 to 2,500 s each on 32 vCPUs (AMD EPYC, Intel Xeon).", "r²SCAN+rVV10 single point of a partly opened cut, in VASP, 2 runs (28 to 29 atoms): 1,178 to 1,844 s each on 32 vCPUs (AMD EPYC).", "a search of a guest's sites under the faces on the learned potential PET-MAD (28 atoms): 35 s on 16 vCPUs (Intel Xeon).", "a search of a guest's sites in the crystal on the learned potential PET-MAD (28 atoms): 75 s on 16 vCPUs (Intel Xeon).", "r²SCAN relaxation of the crystal with its guest, in VASP, 2 runs (29 atoms): 1,536 to 1,594 s each on 32 vCPUs (AMD EPYC).", "r²SCAN relaxation of the crystal with its guest, from a shake, in VASP (29 atoms): 4,702 s on 32 vCPUs (AMD EPYC)."]}